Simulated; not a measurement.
{"material": "R-3m As(0001) on C2/c Ta₂O₅(110)", "family": "metals on semiconductors and insulators", "design": {"substrate": "Ta2O5", "film": "As", "fit": 1}, "method": "One abrupt interface between two stoichiometric slabs in vacuum, at 0 K, with the film strained to the substrate. Indices are on the axes of each space group's standard setting. Each crystal was relaxed beforehand in r²SCAN+rVV10 in VASP. The learned potential PET-MAD ranked its faces and endings, and with D3 chose the arrangement, and but for magnetic metals and some other magnets set the film's thinning and inner displacements and each slab's far face, which DFT holds as they are. r²SCAN+rVV10 in our DFT code (PAW, 480 eV, dipole correction) relaxed up to 6 Å on each side of the interface, and the same atoms of each slab alone, for up to three pairs of endings. The values are those of the pair with the highest work of separation less the cost of its two cuts, which is the potential's less what the bare slabs gain in DFT. Band edges are those of the unstrained bulk crystals in HSE06, plus any spin–orbit shift from r²SCAN in VASP, lined up by the atoms' potentials in each slab's middle, and followed to the interface along any field there.", "check_against_measurements": {"summary": "The barriers were compared with published measurements on 249 pairs, whatever face was measured and with a pair's two barriers related by its measured gap, and were 0.45 eV off for electrons and 0.53 for holes (root mean square), with the largest misses on wide gaps. Their differences between two substrates under one metal beat predicting none, though for electrons only narrowly without the gaps of over 5 eV, but those between two metals on one substrate didn't: they were 0.44 eV off against 0.38, though 70% of those measured at 0.2 eV or more had the right sign. The works were compared with those of 62 pairs, mostly from liquid drops on ceramics or glass and then raised by 28% (the median by which the solid metals' calculated surface energies exceed their liquids' measured surface tensions), and were 0.76 J/m² too high on average, most of all on nitrides, SiC and diamond, and their differences were worse than predicting none (1.04 against 0.54 J/m²). The dipole is unchecked. Where two metals' barriers were calculated to differ by 0.65 eV or more, the measured difference was typically a third of that, so a ranking of metals is the calculation's, and may not hold in real contacts. The 25 electron barriers that were calculated at 0.6 eV or less, with 1.5 eV or more for holes, were 0.5 eV too low on average. About a fifth of the library was added after this comparison: most of its magnets, ordered alloys and semimetals, every crystal of over 24 atoms, and those with Pr, Nd or a noble gas. Eleven electron barriers with those metals, seven of them Cr's, were then 0.77 eV off, or 0.43 without Cr on BN, which was 2.2 eV too low. Three more were stopped unfinished.", "properties": {"electron barrier": {"bar": "missed, with an error in a change of substrate of 0.63 eV, against a bar of 0.40 and 1.31 for predicting no change", "least_change_taken_as_resolved": "0.65 eV"}, "hole barrier": {"bar": "missed, with an error in a change of substrate of 0.80 eV, against a bar of 0.40 and 1.71 for predicting no change", "least_change_taken_as_resolved": "0.8 eV"}}, "failed": {"a barrier's change between two metals on one substrate": "an error of 0.44 eV, against a bar of 0.40 and 0.38 for predicting no change", "work of separation": "an error in a change of 1.04 J/m², against a bar of 0.45 and 0.54 for predicting no change"}}, "known_limit": "Against measurements of liquid metals on crystals with a gap, this method's works of separation did worse than predicting no change. They are those of ideal, clean faces, and can be many times the measured ones, above all on diamond, SiC and nitrides. Our DFT code often warns that a k-mesh, which is shifted off Γ, lacks the crystal's symmetry. For 107 bulk crystals with that warning, the HSE06 gaps were within 0.1 eV of VASP's. Its effect on the slabs is untested.", "warnings": ["This is the B form of Ta₂O₅, which is made under pressure, and not the form of usual films.", "Nothing tests how far the two crystals would react in time, or whether this interface could be grown. Other faces, endings or oxygen contents can give very different values."], "caution": "Some of these results are doubtful; see the notes after them.", "substrate": {"formula": "Ta2O5", "space_group": "C2/c", "lattice_lengths_A": [12.798, 4.838, 5.511], "face": "(110)", "cells_in_the_ending": 1, "outer_planes_before_relaxing": "TaO₂, O₂ at 1.0 Å, TaO at 1.4 Å, TaO at 2.2 Å", "on_the_relaxed_bare_face": "each element's outermost atom lies at a depth of 0.0 Å for O and 0.6 Å for Ta", "hse06_gap_eV": 4.69, "r2scan_rvv10_gap_without_spin_orbit_coupling_eV": 3.68, "spin_orbit_coupling_included": true, "bare_ionisation_energy_eV": 7.62, "bare_electron_affinity_eV": 2.94}, "film": {"formula": "As", "space_group": "R-3m", "lattice_lengths_A": [3.765, 3.765, 10.711], "face": "(0001)", "cells_in_the_ending": 1, "outer_planes_before_relaxing": "As, As at 1.3 Å", "note": "The lattice lengths are the unstrained crystal's, and the bare levels the strained film's.", "bare_work_function_eV": 4.52}, "fit": "6 cells of As(0001) on 2 of Ta₂O₅(110), with [1-210] along [1-12], in 73.3 Å² and 160 atoms; the film is strained by +2.8% and −3.1% in the plane and +0.9% along its normal", "values": {"electron_barrier_eV": 2.29, "hole_barrier_eV": 2.4, "work_of_separation_J_per_m2": 0.52, "shortest_distance_across_A": 2.78, "interface_dipole_eV": -0.71}, "standard_errors": {}, "definitions": {"electron_barrier_eV": "The substrate's conduction edge less the Fermi level.", "hole_barrier_eV": "The Fermi level less the substrate's valence edge.", "work_of_separation_J_per_m2": "The energy to part the interface into two relaxed slabs, with the film still strained.", "shortest_distance_across_A": "The shortest distance between an atom of the substrate and one of the film.", "interface_dipole_eV": "How far joining raises the film's levels against the substrate's, from where a common vacuum level puts them."}, "search": ["the learned potential PET-MAD, with D3's dispersion, relaxed 32 placings, and has a work of separation of 0.49 J/m² for this one", "Ta₂O₅ ends, before relaxing and in one cell of its face, in TaO₂, O₂ at 1.0 Å, TaO at 1.4 Å, TaO at 2.2 Å", "As ends, before relaxing and in one cell of its face, in As, As at 1.3 Å"], "other_endings": [], "bonding": "shortest distance across 2.78 Å (As–O, the film's atom first); contacts within 1.17 times their covalent radii and 0.7 Å of both atoms' shortest: As–Ta 2.7 per nm² at 2.82–2.98 Å", "structure": {"cell_A": [[3.926, 6.655, 0.0], [-7.096, 6.655, 0.0], [0.0, 0.0, 46.08]], "symbols": "O Ta O O O Ta O O Ta O O O Ta O O Ta O O O Ta O O Ta O O O Ta O O Ta O O O Ta O O Ta O O O Ta O O Ta O O O Ta O O Ta O O O Ta O O Ta O O O Ta O O Ta O O O Ta O O Ta O O O Ta O O Ta O O O Ta O O Ta O O O Ta O O Ta O O O Ta O O Ta O O O Ta O O Ta O O O Ta O As As As As As As As As As As As As As As As As As As As As As As As As As As As As As As As As As As As As As As As As As As As As As As As As", "substrate_atoms": 112, "positions_from_the_learned_potential_A": [[1.06, 6.51, 7.08], [-4.95, 8.28, 7.73], [-5.01, 10.1, 7.22], [-0.37, 3.93, 8.14], [0.43, 1.41, 8.24], [1.29, 5.0, 8.33], [-3.76, 8.42, 9.09], [2.85, 5.63, 9.17], [-0.53, 2.69, 9.56], [0.14, 5.96, 9.65], [1.29, 3.52, 9.99], [-3.08, 10.51, 10.72], [-3.01, 12.66, 10.69], [-0.12, 1.19, 10.8], [-4.53, 8.22, 11.72], [-4.9, 10.09, 11.76], [2.3, 5.55, 11.82], [-0.46, 5.79, 12.5], [0.66, 3.41, 12.76], [-4.19, 6.85, 12.98], [-3.68, 10.27, 13.26], [-2.66, 7.56, 13.73], [-0.57, 4.32, 14.02], [-5.41, 7.76, 14.24], [1.22, 5.38, 14.5], [-3.12, 12.29, 15.15], [0.15, 1.09, 15.28], [-0.21, 2.97, 15.32], [-4.55, 9.96, 16.18], [2.19, 5.18, 16.23], [-3.22, 7.29, 16.36], [-5.98, 7.55, 17.0], [0.66, 5.17, 17.26], [-4.19, 8.61, 17.49], [-3.68, 12.02, 17.77], [-2.66, 9.32, 18.24], [-0.57, 6.08, 18.52], [1.68, 2.86, 18.75], [-4.29, 7.14, 19.01], [0.03, 0.73, 19.68], [0.15, 2.85, 19.75], [-0.22, 4.72, 19.81], [2.48, 5.06, 20.77], [-3.32, 6.91, 20.78], [-3.25, 9.08, 20.82], [1.05, 2.73, 21.52], [-4.9, 6.94, 21.8], [-4.22, 10.21, 22.02], [-2.12, 7.26, 22.31], [-2.62, 11.09, 22.66], [-6.04, 7.85, 23.11], [1.79, 4.77, 23.38], [-4.4, 8.94, 23.41], [0.2, 2.63, 24.28], [0.13, 4.53, 23.99], [-0.31, 6.45, 24.38], [-4.45, 6.51, 7.08], [0.56, 8.28, 7.73], [-3.42, 3.45, 7.22], [-1.96, 10.58, 8.14], [-1.15, 8.06, 8.24], [-4.22, 5.0, 8.33], [1.75, 8.42, 9.09], [-2.66, 5.63, 9.17], [-2.11, 9.35, 9.56], [-5.38, 5.96, 9.65], [-0.29, 10.18, 9.99], [-1.5, 3.86, 10.72], [-1.42, 6.01, 10.69], [-1.7, 7.84, 10.8], [0.98, 8.22, 11.72], [-3.31, 3.44, 11.76], [-3.21, 5.55, 11.82], [-5.98, 5.79, 12.5], [-0.93, 10.07, 12.76], [1.32, 6.85, 12.98], [-2.1, 3.61, 13.26], [2.85, 7.56, 13.73], [-2.15, 10.97, 14.02], [0.1, 7.76, 14.24], [-4.29, 5.38, 14.5], [-1.53, 5.64, 15.15], [-1.43, 7.75, 15.28], [-1.79, 9.63, 15.32], [-2.96, 3.3, 16.18], [-3.32, 5.18, 16.23], [2.29, 7.29, 16.36], [-0.46, 7.55, 17.0], [-4.85, 5.17, 17.26], [1.32, 8.61, 17.49], [-2.1, 5.37, 17.77], [-1.07, 2.66, 18.24], [-6.08, 6.08, 18.52], [0.1, 9.52, 18.75], [1.22, 7.14, 19.01], [-1.55, 7.39, 19.68], [-1.44, 9.51, 19.74], [-1.81, 11.38, 19.81], [-3.03, 5.08, 20.72], [2.2, 6.89, 20.78], [-1.66, 2.42, 20.8], [-0.54, 9.39, 21.5], [0.62, 6.95, 21.79], [-2.64, 3.56, 21.95], [-0.54, 0.58, 22.31], [-1.05, 4.47, 22.59], [-0.52, 7.86, 23.1], [-3.71, 4.81, 23.27], [1.13, 8.97, 23.37], [-1.3, 9.31, 24.32], [-1.38, 11.2, 24.02], [-5.83, 6.42, 24.42], [-2.04, 3.2, 39.0], [1.79, 7.65, 37.7], [1.65, 5.53, 35.34], [-2.13, 3.33, 34.06], [1.73, 7.76, 31.74], [1.62, 5.57, 30.45], [-2.23, 3.36, 27.76], [1.62, 7.86, 26.42], [3.6, 6.52, 39.0], [-3.6, 10.97, 37.7], [-3.74, 8.86, 35.34], [3.51, 6.66, 34.06], [-3.66, 11.09, 31.74], [-3.77, 8.89, 30.45], [3.43, 6.82, 27.84], [-3.72, 11.24, 26.61], [-1.78, 9.85, 39.0], [-1.89, 7.65, 37.7], [-2.03, 5.53, 35.34], [-1.88, 9.98, 34.06], [-1.95, 7.76, 31.74], [-2.05, 5.56, 30.46], [-2.01, 10.05, 27.96], [-2.14, 7.87, 26.61], [-0.07, 6.52, 39.0], [-0.18, 4.32, 37.7], [-0.31, 2.2, 35.34], [-0.17, 6.66, 34.06], [-0.24, 4.43, 31.74], [-0.34, 2.24, 30.45], [-0.23, 6.85, 27.84], [-0.28, 4.59, 26.74], [1.64, 3.2, 39.0], [-5.56, 7.65, 37.7], [-5.7, 5.53, 35.34], [1.54, 3.33, 34.06], [-5.62, 7.76, 31.74], [-5.74, 5.56, 30.45], [1.54, 3.46, 27.99], [-5.65, 7.96, 26.67], [-3.75, 6.52, 39.0], [-3.85, 4.32, 37.7], [-0.06, 8.86, 35.34], [-3.84, 6.66, 34.06], [-3.91, 4.43, 31.74], [-0.09, 8.89, 30.45], [-3.93, 6.77, 28.02], [-4.13, 4.6, 26.71]], "relaxed_positions_A": [[1.06, 6.51, 7.08], [-4.95, 8.28, 7.73], [-5.01, 10.1, 7.22], [-0.37, 3.93, 8.14], [0.43, 1.41, 8.24], [1.29, 5.0, 8.33], [-3.76, 8.42, 9.09], [2.85, 5.63, 9.17], [-0.53, 2.69, 9.56], [0.14, 5.96, 9.65], [1.29, 3.52, 9.99], [-3.08, 10.51, 10.72], [-3.01, 12.66, 10.69], [-0.12, 1.19, 10.8], [-4.53, 8.22, 11.72], [-4.9, 10.09, 11.76], [2.3, 5.55, 11.82], [-0.46, 5.79, 12.5], [0.66, 3.41, 12.76], [-4.19, 6.85, 12.98], [-3.68, 10.27, 13.26], [-2.66, 7.56, 13.73], [-0.57, 4.32, 14.02], [-5.41, 7.76, 14.24], [1.22, 5.38, 14.5], [-3.12, 12.29, 15.15], [0.15, 1.09, 15.28], [-0.21, 2.97, 15.32], [-4.55, 9.96, 16.18], [2.19, 5.18, 16.23], [-3.22, 7.29, 16.36], [-5.98, 7.55, 17.0], [0.66, 5.17, 17.26], [-4.19, 8.61, 17.49], [-3.68, 12.02, 17.77], [-2.66, 9.32, 18.24], [-0.57, 6.08, 18.52], [1.68, 2.86, 18.75], [-4.29, 7.14, 19.01], [0.04, 0.73, 19.68], [0.15, 2.85, 19.76], [-0.22, 4.73, 19.82], [2.47, 5.06, 20.76], [-3.31, 6.91, 20.78], [-3.25, 9.09, 20.82], [1.05, 2.73, 21.52], [-4.88, 6.96, 21.81], [-4.22, 10.22, 22.02], [-2.1, 7.26, 22.3], [-2.61, 11.09, 22.63], [-6.05, 7.86, 23.13], [1.81, 4.78, 23.38], [-4.39, 8.95, 23.41], [0.22, 2.64, 24.29], [0.14, 4.54, 23.98], [-0.3, 6.45, 24.39], [-4.45, 6.51, 7.08], [0.56, 8.28, 7.73], [-3.42, 3.45, 7.22], [-1.96, 10.58, 8.14], [-1.15, 8.06, 8.24], [-4.22, 5.0, 8.33], [1.75, 8.42, 9.09], [-2.66, 5.63, 9.17], [-2.11, 9.35, 9.56], [-5.38, 5.96, 9.65], [-0.29, 10.18, 9.99], [-1.5, 3.86, 10.72], [-1.42, 6.01, 10.69], [-1.7, 7.84, 10.8], [0.98, 8.22, 11.72], [-3.31, 3.44, 11.76], [-3.21, 5.55, 11.82], [-5.98, 5.79, 12.5], [-0.93, 10.07, 12.76], [1.32, 6.85, 12.98], [-2.1, 3.61, 13.26], [2.85, 7.56, 13.73], [-2.15, 10.97, 14.02], [0.1, 7.76, 14.24], [-4.29, 5.38, 14.5], [-1.53, 5.64, 15.15], [-1.43, 7.75, 15.28], [-1.79, 9.63, 15.32], [-2.96, 3.3, 16.18], [-3.32, 5.18, 16.23], [2.29, 7.29, 16.36], [-0.46, 7.55, 17.0], [-4.85, 5.17, 17.26], [1.32, 8.61, 17.49], [-2.1, 5.37, 17.77], [-1.07, 2.66, 18.24], [-6.08, 6.08, 18.52], [0.1, 9.52, 18.75], [1.22, 7.14, 19.01], [-1.54, 7.39, 19.67], [-1.44, 9.51, 19.75], [-1.81, 11.38, 19.82], [-3.03, 5.07, 20.72], [2.2, 6.89, 20.77], [-1.65, 2.42, 20.8], [-0.53, 9.4, 21.51], [0.64, 6.96, 21.8], [-2.64, 3.57, 21.96], [-0.52, 0.58, 22.3], [-1.04, 4.47, 22.58], [-0.51, 7.87, 23.12], [-3.68, 4.82, 23.29], [1.14, 8.98, 23.38], [-1.29, 9.33, 24.32], [-1.37, 11.22, 23.99], [-5.83, 6.42, 24.42], [-2.06, 3.23, 38.9], [1.76, 7.67, 37.6], [1.62, 5.56, 35.24], [-2.16, 3.36, 33.96], [1.7, 7.79, 31.64], [1.6, 5.59, 30.35], [-2.24, 3.38, 27.83], [1.65, 7.86, 26.49], [3.57, 6.55, 38.9], [-3.62, 11.0, 37.6], [-3.76, 8.88, 35.24], [3.48, 6.69, 33.96], [-3.69, 11.12, 31.64], [-3.79, 8.9, 30.36], [3.42, 6.8, 27.93], [-3.73, 11.21, 26.68], [-1.81, 9.88, 38.9], [-1.91, 7.67, 37.6], [-2.05, 5.56, 35.24], [-1.91, 10.01, 33.96], [-1.98, 7.79, 31.64], [-2.07, 5.58, 30.35], [-1.99, 10.05, 28.01], [-2.12, 7.87, 26.65], [-0.1, 6.55, 38.9], [-0.2, 4.35, 37.6], [-0.34, 2.23, 35.24], [-0.19, 6.69, 33.96], [-0.26, 4.46, 31.64], [-0.37, 2.26, 30.34], [-0.22, 6.83, 27.9], [-0.29, 4.56, 26.77], [1.61, 3.23, 38.9], [-5.59, 7.67, 37.6], [-5.73, 5.56, 35.24], [1.52, 3.36, 33.96], [-5.65, 7.79, 31.64], [-5.75, 5.58, 30.34], [1.51, 3.46, 28.05], [-5.67, 7.94, 26.73], [-3.78, 6.55, 38.9], [-3.88, 4.35, 37.6], [-0.09, 8.88, 35.24], [-3.87, 6.69, 33.96], [-3.94, 4.46, 31.64], [-0.1, 8.91, 30.35], [-3.93, 6.76, 28.07], [-4.13, 4.59, 26.72]], "largest_force_eV_per_A": 0.038}, "notes_on_the_results": {"warnings": ["As has few states at its Fermi level, which its faces, strain or doping can therefore move, and it's calculated without spin–orbit coupling."]}, "run_times": ["structure search with the learned potential PET-MAD and D3 (160 atoms): 478 s on 16 vCPUs (AMD EPYC).", "r²SCAN+rVV10 potentials and edges of a bulk crystal in our DFT code (14 atoms): 9 s on 16 vCPUs (Intel Xeon).", "HSE06 band edges of a bulk crystal in our DFT code (14 atoms): 10 s on 16 vCPUs (AMD EPYC).", "r²SCAN+rVV10 relaxation of a slab in our DFT code, 3 runs (48 to 160 atoms): 30 to 522 s each on 16 vCPUs (Intel Xeon).", "r²SCAN+rVV10 single point of a slab in our DFT code, 2 runs (112 to 160 atoms): 191 to 690 s each on 60 vCPUs (AMD EPYC, Intel Xeon).", "r²SCAN+rVV10 single point of a slab in our DFT code (48 atoms): 139 s on 16 vCPUs (Intel Xeon)."]}